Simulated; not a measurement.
{"property": "local vibrational modes of a defect", "host": "silicon", "formula": "Si", "defect": "Al on a site of Si paired with an interstitial C", "symbol": "Al_Si–C_i", "charge": "-1", "space_group_of_the_host": "Fd-3m", "series": ["Local modes of an interstitial C paired with another defect, in silicon", "Local modes of Al_Si–C_i in silicon, by charge", "Local modes of Al_Si–C_i(-1) across hosts"], "method": "Every value is calculated by DFT, and not measured, in the plane-wave PAW program VASP 6.6.1, and is in the meta-GGA r²SCAN unless it's under another method's name. The cell has 216 sites, on the lattice of r²SCAN in our DFT code, with one mean-value k-point, a cutoff of 500 eV and the PAW files Al, C_GW_new and Si. Its charge has a uniform background, and its forces no correction for that. Each run began with a rough one in PBEsol, from neutral atoms, whose mismatch in charge can set off a BRMIX warning there. The form and spin that it starts from were the lowest at this charge in HSE06, in a search of many sites, shapes and spins in our DFT code, on an earlier build, in which this charge is stable for some Fermi levels. That leaves out states whose carrier spreads into the host's bands. Such a search misses a lower form in about 4% of cases. r²SCAN relaxed that start, and moved the light atom (C#1) by ±0.02 Å along three axes. The other force constants began as the perfect supercell's in r²SCAN, with guessed springs for new bonds. Those that a local mode needs were then calculated, by further moves along it, until at least 95% of it lay along calculated moves. That analysis is by our own code. To compare methods, r²SCAN, the screened hybrid HSE06 and the GGAs PBEsol and RPBE were each set to relax the defect in a cell of 64 sites with one k-point, and to move it there along the highest of those modes, up to three (only the highest of a degenerate set), allowing for a small change in their shape. All keep that one lattice. Each method's own would change its values. There is no dispersion term, spin–orbit coupling, temperature or zero-point expansion of the lattice.", "lab_check": "For modes of heavier atoms, r²SCAN passed a check against 45 measured lines in semiconductors, with none in an oxide. It found no mode for one. Its harmonic values of the rest were 2.0% off on average and 9% at worst, and its changes between defects in one host were 8% off, with the right sign in 269 of the 270 that were over 3%. HSE06 was about 2% off, and PBEsol and RPBE 3 to 4% too low. Over both H and heavier atoms, 45 isotope shifts were 4.6% off. Most of the measured lines were read in abstracts, reviews and tables, and no mode in a gap of the host's bands was among them.", "known_error": "In four defects in silicon, a 2×2×2 k-mesh changed the local modes in this cell by at most 1.3%. But it changed the two of H beside Pt by 6% and 25%, and H beside Ag didn't converge on it, so a defect with a deep level and a soft bond can be much further off. Harder PAW files at 950 eV changed 115 defects' modes by 0.5% on average and 7% at most. Moving every atom changed three defects' by at most 0.2%. A mode near a band's edge can count as local in one cell and not in another, and one can be missed if it's weakly localised, above all in a gap, or if it lies mostly on a displaced neighbour. Under 1,000 cm⁻¹ HSE06's values, which come from its forces, are now and then rough. ", "definitions": "A local mode here lies outside the perfect crystal's phonon bands (over 1% above their top, or in a gap and 2.5% clear of them), and has at least 30% of its kinetic energy on the light atoms and their neighbours. The defect's other atoms may have modes of their own, which are given apart, and only where they were calculated and lie over 2% above the bands. The point group is that of the atoms within about 3 Å of the defect, to 0.05 Å. Modes that it makes degenerate are given as one, at their mean, since the cell's shape and its k-points can split them, and can lower the point group too. Wavenumbers are harmonic unless they're called anharmonic, and are for each element's commonest isotope. Whether a mode shows in infrared absorption or Raman scattering isn't calculated. A light atom's force constants and own wavenumbers are with every other atom held, along its three principal axes, and aren't lines of a spectrum. Its quartiles are those of the wavenumbers among which its kinetic energy along that axis is shared once all atoms move. Inside the host's bands these are rough, since they rest mostly on the perfect crystal's force constants, and are no sharp lines. A small v is a vacancy.", "structure_in_r²SCAN": {"shape": "One C lies between the sites, with 3 Si at 1.76 to 1.80 Å. One Al lies 0.35 Å from a 4-fold site of Si, with 5 Si at 2.43 to 3.10 Å. Those two atoms are 3.88 Å apart. Of the host's other atoms, these have drawn apart: Si–Si from 2.36 to 3.17 Å.", "point_group": "Cs", "atoms_Å": {"C#1": "0.000 0.000 0.000", "Si#2": "-0.457 -0.448 -1.635", "Si#3": "1.200 1.209 0.506", "Si#4": "-1.215 -1.208 0.553", "Al#5": "-2.626 -2.617 -1.158"}, "largest_force_left_eV/Å": 0.008}, "electrons_in_r²SCAN": {"net_spin_μB": 0, "least_gap_within_one_spin_at_the_k_point_eV": 0.68, "energies_of_other_net_spins_above_it_unrelaxed_with_64_sites_and_one_k_point_eV": {"2 μB": 0.67}}, "top_of_the_host's_phonon_bands_in_r²SCAN": "519 cm⁻¹, from the force constants of a perfect cell of 216 sites.", "local_modes": [{"r²SCAN_wavenumber_cm⁻¹": 1097, "degeneracy": 1, "lies": "111% above the host's phonon bands", "shares_of_its_kinetic_energy": {"C#1": 0.83, "Si#3": 0.07, "Si#2": 0.06, "Si#4": 0.03}, "moves_for_a_longest_of_1": {"C#1": "-0.64 -0.64 -0.44", "Si#2": "0.04 0.04 0.16", "Si#3": "0.13 0.13 0.05", "Si#4": "0.09 0.09 -0.04"}, "changes_of_bonds_with_those_moves": {"C#1–Si#2": -0.9, "C#1–Si#3": 1.18, "C#1–Si#4": -0.85}, "direction_of_C#1's_move": "9° from a ⟨111⟩ direction", "isotopes_in_r²SCAN": [{"change": "¹³C in place of ¹²C at C#1", "wavenumber_cm⁻¹": 1061, "shift_cm⁻¹": -35.9}], "by_method_with_64_sites_and_one_k_point_cm⁻¹": {"r²SCAN": 1104, "HSE06": 1117, "PBEsol": 1076, "RPBE": 1081}, "methods'_range_as_%_of_their_mean": 3.7}, {"r²SCAN_wavenumber_cm⁻¹": 794, "degeneracy": 1, "lies": "53% above the host's phonon bands", "shares_of_its_kinetic_energy": {"C#1": 0.7, "Si#2": 0.2, "Si#4": 0.07}, "moves_for_a_longest_of_1": {"C#1": "-0.33 -0.33 0.89", "Si#2": "-0.06 -0.06 -0.34", "Si#3": "0.07 0.07 0.02", "Si#4": "0.14 0.14 -0.08"}, "changes_of_bonds_with_those_moves": {"C#1–Si#2": 1.01, "C#1–Si#3": 0.29, "C#1–Si#4": -0.92}, "direction_of_C#1's_move": "27° from a ⟨111⟩ direction", "isotopes_in_r²SCAN": [{"change": "¹³C in place of ¹²C at C#1", "wavenumber_cm⁻¹": 772, "shift_cm⁻¹": -21.8}, {"change": "³⁰Si in place of ²⁸Si at Si#2", "wavenumber_cm⁻¹": 789, "shift_cm⁻¹": -5.4}], "by_method_with_64_sites_and_one_k_point_cm⁻¹": {"r²SCAN": 770, "HSE06": 784, "PBEsol": 732, "RPBE": 739}, "methods'_range_as_%_of_their_mean": 6.9}, {"r²SCAN_wavenumber_cm⁻¹": 541, "degeneracy": 1, "lies": "4% above the host's phonon bands", "motion": "It's mostly a motion of other atoms, with under a tenth of its kinetic energy on C#1.", "shares_of_its_kinetic_energy": {"Si#4": 0.36, "Si#3": 0.3, "Si#2": 0.17}, "moves_for_a_longest_of_1": {"C#1": "0.02 0.01 -0.34", "Si#2": "-0.03 -0.03 -0.69", "Si#3": "0.62 0.63 0.25", "Si#4": "-0.55 -0.54 0.64"}, "changes_of_bonds_with_those_moves": {"C#1–Si#2": 0.35, "C#1–Si#3": 1.0, "C#1–Si#4": 1.05}, "by_method_with_64_sites_and_one_k_point_cm⁻¹": {"r²SCAN": 539, "HSE06": 546, "PBEsol": 526, "RPBE": 530}, "methods'_range_as_%_of_their_mean": 3.7}], "light_atoms_in_r²SCAN": [{"atom": "C#1", "neighbours_Å": {"Si#2": 1.755, "Si#3": 1.778, "Si#4": 1.8}, "principal_axes": [{"axis": "-0.64 -0.64 -0.42", "force_constant_eV/Å²": 44.9, "own_wavenumber_cm⁻¹": 1009, "quartiles_cm⁻¹": [1100, 1100, 1100]}, {"axis": "-0.30 -0.30 0.91", "force_constant_eV/Å²": 20.5, "own_wavenumber_cm⁻¹": 682, "quartiles_cm⁻¹": [370, 790, 790]}, {"axis": "-0.71 0.71 0.00", "force_constant_eV/Å²": 1.53, "own_wavenumber_cm⁻¹": 186, "quartiles_cm⁻¹": [90, 170, 230]}]}], "bonds_by_method_with_64_sites_and_one_k_point_Å": {"mean from C#1 to Si#2, Si#3 and Si#4": {"r²SCAN": 1.78, "HSE06": 1.777, "PBEsol": 1.792, "RPBE": 1.793}}, "host_crystal": {"primitive_cell_Å": ["0.0000 2.7221 -2.7221", "-2.7221 -2.7221 0.0000", "0.0000 2.7221 2.7221"], "supercell_matrices": {"216 sites": [[-3, -6, -3], [-3, 0, 3], [-3, 0, -3]], "64 sites": [[-2, -4, -2], [-2, 0, 2], [-2, 0, -2]]}}, "run_times": ["r²SCAN relaxation, force constants and local modes, in VASP, in the main cell (217 atoms): 2,935 s on 32 vCPUs (Intel Xeon).", "r²SCAN relaxation and displacements, in VASP, in the small cell (65 atoms): 470 s on 16 vCPUs (AMD EPYC).", "HSE06 relaxation and displacements, in VASP, in the small cell (65 atoms): 729 s on 16 vCPUs (AMD EPYC).", "PBEsol relaxation and displacements, in VASP, in the small cell (65 atoms): 239 s on 16 vCPUs (Intel Xeon).", "RPBE relaxation and displacements, in VASP, in the small cell (65 atoms): 203 s on 16 vCPUs (AMD EPYC).", "r²SCAN single point at another spin, in VASP, in the small cell (65 atoms): 111 s on 16 vCPUs (AMD EPYC)."]}